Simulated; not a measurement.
{"property": "migration barrier, by several methods", "host": "GaP", "host_structure": "zinc-blende", "defect": "interstitial Li", "charge": 1, "unpaired_electrons": 0, "definition": "The highest point of the lowest path that was found on which the guest can travel without end in at least one direction, counted from the defect's lowest form (a form is a relaxed local minimum), at a fixed charge and spin. As for diffusion in equilibrium, the path needn't pass through that form, though a guest that starts there has to get out of it first. The guest may take a host atom's site while that atom stays beside it (within 3.3 Å for the lowest form, unless the path has a lower one, and about 4.7 Å on the way, or 0.3 Å more in the larger cell). It leaves out the energy to form the defect, and any trapping at others. That path is r²SCAN's, for travel in all three dimensions. Only this charge was tried. It needn't be the stable one at a given Fermi level.", "in_every_method": "The structures are r²SCAN's, in fixed supercells on the host's r²SCAN lattice, and the other methods' values are at those. A method shares the doubts of those that it builds on. There is no zero-point, thermal or spin–orbit term, and the two functionals have no added dispersion term. The values are for supercells with no spin polarisation, and a state with opposite moments on two parts of the defect can be lower. A charged cell has a uniform background, and no correction, which would nearly cancel in a barrier.", "check_against_measurements": "The measured barriers were of guests and vacancies, mostly in silicon, all under 2.1 eV, and none of a halogen. RPA+ and CCSD(T) came no nearer than r²SCAN. The search can miss a lower form or path, which no later method would mend, and a measured barrier can include trapping or be along a harder direction.", "methods": [{"method": "r²SCAN", "program": "dft", "how": "Plane-wave PAW DFT, on the host's r²SCAN lattice, with the supercell fixed and all atoms free. Forms were relaxed from many starts and joined by climbing-image elastic bands, in r²SCAN at 420 eV, in 64 sites with 2×2×2 k-points. The search then went on from its low forms and hops in 216 sites with one mean-value k-point. In all it took 42 relaxations and 10 bands in r²SCAN. r²SCAN's barrier is from single points on the deciding structures, at 520 eV with 2×2×2 k-points. Those runs were made earlier, and aren't among the times below.", "known_error": "It missed 20 measured barriers in covalent semiconductors by 0.11 eV on average (at worst 0.75 too low).", "barrier_eV": 0.65}, {"method": "HSE06", "program": "dft", "how": "r²SCAN's value, plus the change from r²SCAN to HSE06 in self-consistent single points, in 64 sites at 520 eV with 2×2×2 k-points.", "known_error": "It missed 20 measured barriers in covalent semiconductors by 0.14 eV on average (at worst 0.76 too low).", "barrier_eV": 0.65}, {"method": "RPA+ on r²SCAN's orbitals", "program": "dft", "how": "r²SCAN's value, plus the change from r²SCAN to exact exchange with random-phase correlation and a local short-range correction, evaluated once on r²SCAN's orbitals. That is for the whole cell of 64 sites at 500 eV, without the cores' correlation, at the one k-point (½, ½, 0).", "known_error": "It missed 19 measured barriers in covalent semiconductors by 0.11 eV on average (at worst 0.78 too low). Another k-point moved its change by up to 0.24 eV in a test with a small gap, and by 0.03 or less in four others.", "barrier_eV": 0.66, "each_run_with_its_scf": ["15.3 minutes on 32 vCPUs, with 18 GiB", "14.7 minutes on 32 vCPUs, with 18 GiB"]}, {"method": "RPA+ on HSE06's orbitals", "program": "dft", "how": "HSE06's value, plus the change from HSE06 to exact exchange with random-phase correlation and a local short-range correction, evaluated once on HSE06's orbitals. That is for the whole cell of 64 sites at 500 eV, without the cores' correlation, at the one k-point (½, ½, 0).", "known_error": "It missed 20 measured barriers in covalent semiconductors by 0.11 eV on average (at worst 0.77 too low). Other k-points moved its change by up to 0.05 eV in five hops in Si and Ge.", "barrier_eV": 0.66, "each_run_with_its_scf": ["17.4 minutes on 32 vCPUs, with 23 GiB", "17.1 minutes on 32 vCPUs, with 23 GiB"]}, {"method": "CCSD(T) embedded in RPA+", "program": "dft", "how": "The value in RPA+ on HSE06's orbitals, plus the change when coupled cluster with singles, doubles and perturbative triples replaces it for 64 electrons on and around 1 Li, 4 P and 3 Ga, in the same cell and at the same k-point. It keeps about 8 to 11 virtual natural orbitals for each occupied one, with an MP2 correction for more. The rest of the crystal stays in RPA+.", "known_error": "It missed 20 measured barriers in covalent semiconductors by 0.11 eV on average (at worst 0.73 too low). A larger region or more virtual orbitals moved it by up to 0.03 eV in five simple closed-shell hops.", "doubts": ["Some of these results are doubtful; see the notes after them."], "barrier_eV": 0.66, "each_run_with_its_scf_and_rpa": ["49.8 minutes on 32 vCPUs, with 41 GiB", "59.6 minutes on 32 vCPUs, with 41 GiB"], "notes_on_the_results": {"doubts": ["The region's orbitals weren't clearly set apart from the rest in both structures, so the two regions may not be alike."]}}], "warnings_in_those_runs": {"correlation_precision": "With these settings, the correlated method runs partly below double precision."}, "structures": {"about": "r²SCAN's places in the smaller cell, in Å, of the atoms near the change, at the minimum and then at the saddle, where like atoms are paired by nearness. The saddle needn't lie beside the minimum, so the arrows needn't show a single hop, and an atom's periodic image may be nearer to the guest than the place that is shown. A star marks CCSD(T)'s region.", "unit_cell_ang": [[5.451, 0.0, 0.0], [0.0, 5.451, 0.0], [0.0, 0.0, 5.451]], "supercell_ang": [[0.0, 0.0, 10.902], [10.902, 0.0, 0.0], [0.0, 10.902, 0.0]], "atoms": ["Li* 0.00 0.00 0.00 → -0.71 0.71 0.71", "P* 1.38 1.38 1.38 → 1.40 1.38 1.38", "P* -1.38 -1.39 1.38 → -1.39 -1.40 1.38", "P* -1.38 1.38 -1.38 → -1.39 1.38 -1.40", "P* 1.38 -1.38 -1.38 → 1.35 -1.35 -1.35", "Ga* -2.78 0.00 0.00 → -2.87 -0.07 -0.06", "Ga* 0.00 2.78 0.00 → 0.06 2.87 -0.06", "Ga* 0.00 0.00 2.78 → 0.06 -0.06 2.87", "Ga 2.78 0.00 0.00 → 2.74 0.00 0.00", "Ga 0.00 -2.79 0.00 → 0.00 -2.74 0.00", "Ga 0.00 0.00 -2.79 → 0.00 0.00 -2.74"]}, "run_times": ["r²SCAN single point, in the DFT code, 2 runs (65 atoms): 17 to 19 s each on 16 vCPUs (AMD EPYC).", "HSE06 single point, in the DFT code, 2 runs (65 atoms): 117 to 118 s each on 16 vCPUs (AMD EPYC).", "RPA+ single point on r²SCAN's orbitals, in the DFT code, 2 runs (65 atoms): 882 to 918 s each on 32 vCPUs (AMD EPYC).", "RPA+ single point on HSE06's orbitals, in the DFT code, 2 runs (65 atoms): 1,025 to 1,043 s each on 32 vCPUs (AMD EPYC).", "CCSD(T) within RPA+ single point on HSE06's orbitals, in the DFT code, 2 runs (65 atoms): 2,987 to 3,577 s each on 32 vCPUs (AMD EPYC)."]}